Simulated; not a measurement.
{"formula": "AcRhF7", "space_group": "P2_1", "property": "orbital make-up of the electronic states", "method": {"name": "r²SCAN, with Löwdin's projections of the states", "program": "our DFT code", "known_error": "In our tests on 61 crystals, our DFT code and VASP agreed within 0.05 eV on a centre and 1 point on a share nine times in ten, but another choice of orbitals often changes a share by 10 to 60% of itself, and typically moves a centre by 0.1 eV, or by 0.3 for an early metal's d and 0.7 for a metal's p."}, "notes": ["Our DFT code projects the states on free atoms' orbitals, made orthogonal by Löwdin's method, and our own script averages over energy, so counts and shares are approximate.", "A shell's centre is the mean energy of the middle 80% of its filled states, over all its element's atoms, and its marks are the means around their 10% and 90% points. Its count includes its share of the bonds, so a formally empty shell has one too.", "What a shell has below the lowest energy that is counted, as in the 2s bands of N, O and F, is left out, so its count can be short.", "Energies are from the valence-band top, and states are counted down to −12 eV. A shell may have gaps between its marks, so its centre is a mean and needn't be a level. Weight in a distant band can pull a mark far out, and the centre too.", "The shares of the highest filled and the lowest empty state are means over any states that are degenerate with them. Those within 0.3 eV can differ, since a flatter band nearby can outweigh that state.", "The rest of the states lies in shells that aren't named, such as most elements' outer s, or in no orbital, as between the atoms. Most metals' empty p shells aren't projected on, so their neighbours' counts and shares take in part of that weight.", "The d shell of Ac is wide enough to take in part of the neighbours' states, so its weight in the filled states can be too high.", "The f shell of Ac is empty in the free atom, so its count is mixed in from other states, and its weight in the filled states depends much on the projection.", "The values leave out spin–orbit coupling.", "The remaining notes are on the crystal's structure and ground state.", "The magnetic orders were compared without spin–orbit coupling, which is strong on Rh, and can change which is lowest.", "r²SCAN can choose the wrong magnetic order, or give one to a crystal that really has none."], "caution": "The crystal's structure or ground state is in some doubt; see the notes after the results.", "structure": {"cell": {"a": 6.766, "b": 5.133, "c": 8.435, "beta": 102.51}, "sites": [["Rh", "2a", 0.1985, 0, 0.2843], ["Ac", "2a", 0.3319, 1.008, 0.8187], ["F", "2a", -0.0215, 0.2135, 0.721], ["F", "2a", 0.0338, 0.7118, 0.732], ["F", "2a", 0.1584, -0.0114, 0.0484], ["F", "2a", 0.2378, 1.0094, 0.5196], ["F", "2a", 0.3736, 0.2879, 0.2852], ["F", "2a", 0.398, 0.5055, 0.9297], ["F", "2a", 0.428, 0.7836, 0.3064]], "relaxed_in": "r²SCAN", "starting_structure": "a guess, made by putting other elements into another crystal's structure, and relaxing or resizing it with learned potentials"}, "values": {"filled_shells": {"Rh 4d": {"electrons_per_atom": 6.6, "centre_eV": -3.3, "lower_mark_eV": -6.5, "upper_mark_eV": -0.1}, "Ac 6d": {"electrons_per_atom": 0.8, "centre_eV": -4.03, "lower_mark_eV": -6.1, "upper_mark_eV": -2.3}, "Ac 5f": {"electrons_per_atom": 0.3, "centre_eV": -3.49, "lower_mark_eV": -5.5, "upper_mark_eV": -2.0}, "F 2p": {"electrons_per_atom": 5.5, "centre_eV": -3.53, "lower_mark_eV": -5.7, "upper_mark_eV": -2.1}}, "shares_within_0.3_eV_of_the_valence_band_top_percent": {"Rh 4d": 61, "F 2p": 37, "Ac 6d": 1, "the rest": 1}, "shares_within_0.3_eV_of_the_conduction_band_bottom_percent": {"Rh 4d": 67, "F 2p": 30, "Ac 6d": 1, "the rest": 1}, "shares_of_the_highest_filled_state_percent": {"Rh 4d": 59, "F 2p": 39, "the rest": 1}, "shares_of_the_lowest_empty_state_percent": {"Rh 4d": 67, "F 2p": 30, "Ac 6d": 1, "the rest": 1}}, "ground_state": {"method": "r²SCAN", "program": "our DFT code", "energy_above_hull_meV_per_atom": 0, "magnetic_order": "antiferromagnetic"}, "notes_on_the_results": {"notes": ["The remaining notes are on the crystal's structure and ground state.", "The crystal's relaxation moved far from the starting structure.", "Without a U, the gap in r²SCAN of a compound with moments on an open d shell can be several times too narrow."]}, "run_times": {"this_property": ["Our DFT code, r²SCAN single point with density of states (36 atoms, 60 k-points, 378-point k-mesh for the density of states, spin-polarised): 21 min on 16 vCPUs (Intel Xeon)."]}}